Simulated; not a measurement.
{"material": "I-42m Cu₂CdGeTe₄(110) on R-3m Ge₄As₂Te₇(0001)", "family": "junctions of semiconductors and insulators", "design": {"substrate": "Ge4As2Te7", "film": "Cu2CdGeTe4", "fit": 1}, "method": "One abrupt interface between two stoichiometric slabs in vacuum, at 0 K, with the film strained to the substrate. Indices are on the axes of each space group's standard setting. Each crystal was relaxed beforehand in r²SCAN+rVV10 in VASP. The learned potential PET-MAD ranked its faces and endings, and with D3 chose the arrangement, and but for magnetic metals and some other magnets set the film's thinning and inner displacements and each slab's far face, which DFT holds as they are. r²SCAN+rVV10 in our DFT code (PAW, 480 eV, dipole correction) relaxed up to 6 Å on each side of the interface, and the same atoms of each slab alone, for up to three pairs of endings. The values are those of the pair with the highest work of separation less the cost of its two cuts, which is the potential's less what the bare slabs gain in DFT. Band edges are those of the unstrained bulk crystals in HSE06, plus any spin–orbit shift, lined up by the atoms' potentials in each slab's middle, and followed to the interface along any field there. The spin–orbit shifts of Ge₄As₂Te₇ and Cu₂CdGeTe₄ are HSE06's own, on that build. They're how far the whole zone's edges move, against the mean potential, when the coupling is turned on.", "check_against_measurements": {"summary": "The valence offsets were compared with published measurements on 103 pairs, whatever face was measured, and the conduction offsets on 40, many of them derived from measured gaps. They were 0.91 and 0.93 eV off (root mean square). Half of the valence offsets were within 0.38 eV, but 19 missed by over 1 eV, and the worst by 3.9 eV. Sorted afterwards, those with a face that is said to be made neutral by a partly filled plane, or with a warning of a field, did no better than predicting no change, and those with a gap of over 6 eV were about 1.2 eV off. The work and the dipole are unchecked. About a fifth of the library was added after this comparison: most of its magnets, ordered alloys and semimetals, every crystal of over 24 atoms, and those with Pr, Nd or a noble gas.", "properties": {"valence offset": {"bar": "missed, with a mean error in a change of 0.92 eV, against a bar of 0.35 and 1.76 for predicting no change", "least_change_taken_as_resolved": "0.95 eV"}, "conduction offset": {"bar": "missed, with a mean error in a change of 0.70 eV, against a bar of 0.35 and 1.42 for predicting no change", "least_change_taken_as_resolved": "0.95 eV"}}}, "known_limit": "Our DFT code often warns that a k-mesh, which is shifted off Γ, lacks the crystal's symmetry. For 107 bulk crystals with that warning, the HSE06 gaps were within 0.1 eV of VASP's. Its effect on the slabs is untested.", "warnings": ["Nothing tests how far the two crystals would react in time, or whether this interface could be grown. Other faces, endings or oxygen contents can give very different values."], "caution": "Some of these results are doubtful; see the notes after them.", "substrate": {"formula": "Ge4As2Te7", "space_group": "R-3m", "lattice_lengths_A": [4.142, 4.142, 70.963], "face": "(0001)", "cells_in_the_ending": 1, "outer_planes_before_relaxing": "Te, As at 1.5 Å", "on_the_relaxed_bare_face": "each element's outermost atom lies at a depth of 0.0 Å for Te, 1.5 Å for As and 5.0 Å for Ge", "hse06_gap_eV": 0.12, "r2scan_rvv10_gap_without_spin_orbit_coupling_eV": 0.11, "spin_orbit_coupling_included": true, "bare_ionisation_energy_eV": 4.47, "bare_electron_affinity_eV": 4.35}, "film": {"formula": "Cu2CdGeTe4", "space_group": "I-42m", "lattice_lengths_A": [6.153, 6.153, 11.938], "face": "(110)", "cells_in_the_ending": 1, "outer_planes_before_relaxing": "CuTe, CdGeTe₂ at 2.2 Å (the cut goes through a plane of Cu₂Te₂, and leaves it partly filled, with CuTe)", "on_the_relaxed_bare_face": "each element's outermost atom lies at a depth of 0.0 Å for Te, 0.8 Å for Cu, 2.2 Å for Ge and 2.8 Å for Cd", "note": "The lattice lengths are the unstrained crystal's, and the bare levels the strained film's.", "hse06_gap_eV": 0.45, "r2scan_rvv10_gap_without_spin_orbit_coupling_eV": 0.16, "spin_orbit_coupling_included": true, "bare_ionisation_energy_eV": 5.08, "bare_electron_affinity_eV": 4.63}, "fit": "2 cells of Cu₂CdGeTe₄(110) on 7 of Ge₄As₂Te₇(0001), with [1-1-1] along [10-10], in 104.0 Å² and 187 atoms; the film is strained by +4.3% and −4.0% in the plane and +0.6% along its normal", "values": {"valence_offset_eV": -0.24, "conduction_offset_eV": 0.09, "work_of_separation_J_per_m2": 0.35, "shortest_distance_across_A": 2.5, "interface_dipole_eV": 0.36, "alignment": "between types I and II, as the two conduction edges are nearly level"}, "standard_errors": {}, "definitions": {"valence_offset_eV": "The film's valence edge less the substrate's.", "conduction_offset_eV": "The film's conduction edge less the substrate's.", "work_of_separation_J_per_m2": "The energy to part the interface into two relaxed slabs, with the film still strained.", "shortest_distance_across_A": "The shortest distance between an atom of the substrate and one of the film.", "interface_dipole_eV": "How far joining raises the film's levels against the substrate's, from where a common vacuum level puts them."}, "search": ["the learned potential PET-MAD, with D3's dispersion, relaxed 32 placings, and has a work of separation of 0.34 J/m² for this one", "Ge₄As₂Te₇ ends, before relaxing and in one cell of its face, in Te, As at 1.5 Å", "Cu₂CdGeTe₄ ends, before relaxing and in one cell of its face, in CuTe, CdGeTe₂ at 2.2 Å (the cut goes through a plane of Cu₂Te₂, and leaves it partly filled, with CuTe)"], "other_endings": [], "bonding": "shortest distance across 2.50 Å (Cu–Te, the film's atom first); contacts within 1.17 times their covalent radii and 0.7 Å of both atoms' shortest: Cu–Te 1.9 per nm² at 2.50–2.51 Å", "structure": {"cell_A": [[0.0, 7.175, 0.0], [-14.498, -3.587, 0.0], [0.0, 0.0, 64.0]], "symbols": "Te As Te Ge Te Ge Te Ge Te Ge Te As Te Te As Te Ge Te Ge Te Ge Te Ge Te As Te Te As Te Ge Te Ge Te Ge Te Ge Te As Te Te As Te Ge Te Ge Te Ge Te Ge Te As Te Te As Te Ge Te Ge Te Ge Te Ge Te As Te Te As Te Ge Te Ge Te Ge Te Ge Te As Te Te As Te Ge Te Ge Te Ge Te Ge Te As Te Cu Te Cd Ge Te Te Te Cu Cu Te Cd Ge Te Te Te Cu Cu Te Cd Ge Te Te Te Cu Cu Te Cd Ge Te Te Te Cu Cu Te Cd Ge Te Te Te Cu Cu Te Cd Ge Te Te Te Cu Cu Te Cd Ge Te Te Te Cu Cu Te Cd Ge Te Te Te Cu Cu Te Cd Ge Te Te Te Cu Cu Te Cd Ge Te Te Te Cu Cu Te Cd Ge Te Te Te Cu Cu Te Cd Ge Te Te Te Cu", "substrate_atoms": 91, "positions_from_the_learned_potential_A": [[-8.28, 0.0, 7.4], [-12.43, 2.39, 8.93], [-10.35, 1.2, 10.77], [-12.43, 0.0, 12.43], [-12.43, 2.39, 14.23], [-10.36, 1.2, 15.94], [-12.43, 0.0, 17.7], [-12.43, 2.39, 19.46], [-10.36, 1.2, 21.18], [-10.36, 3.59, 22.97], [-12.43, 2.38, 24.68], [-10.28, 1.19, 26.5], [-0.04, 0.03, 28.1], [-4.14, 0.0, 7.4], [-8.28, 2.39, 8.93], [-6.21, 1.2, 10.77], [-8.28, 0.0, 12.43], [-8.28, 2.39, 14.23], [-6.21, 1.2, 15.94], [-8.28, 0.0, 17.7], [-8.28, 2.39, 19.46], [-6.21, 1.2, 21.18], [-6.21, 3.59, 22.97], [-8.26, 2.38, 24.56], [-6.23, 1.12, 26.55], [-10.33, 3.57, 28.05], [-6.21, 3.59, 7.4], [-10.35, -1.2, 8.93], [-8.28, 4.78, 10.77], [-10.36, 3.59, 12.43], [-10.36, -1.2, 14.23], [-8.28, 4.78, 15.94], [-10.36, 3.59, 17.7], [-10.36, -1.2, 19.46], [-8.28, 4.78, 21.18], [-8.28, -0.0, 22.97], [-10.37, -1.21, 24.63], [-8.29, 4.79, 26.44], [-12.24, 0.02, 27.97], [-14.5, -3.59, 7.4], [-4.14, 2.39, 8.93], [-2.07, 1.2, 10.77], [-4.14, 0.0, 12.43], [-4.14, 2.39, 14.23], [-2.07, 1.2, 15.94], [-4.14, 0.0, 17.7], [-4.14, 2.39, 19.46], [-2.07, 1.2, 21.18], [-2.07, 3.59, 22.97], [-4.15, 2.42, 24.65], [-2.03, 1.27, 26.59], [-6.21, 3.63, 27.98], [-2.07, 3.59, 7.4], [-6.21, -1.2, 8.93], [-4.14, 4.78, 10.77], [-6.21, 3.59, 12.43], [-6.21, -1.2, 14.23], [-4.14, 4.78, 15.94], [-6.21, 3.59, 17.7], [-6.21, -1.2, 19.46], [-4.14, 4.78, 21.18], [-4.14, -0.0, 22.97], [-6.26, -1.18, 24.6], [-4.19, 4.58, 26.42], [-8.27, -0.1, 28.03], [-10.35, 3.59, 7.4], [-14.5, -1.2, 8.93], [-12.42, -2.39, 10.77], [-14.5, -3.59, 12.43], [-14.5, -1.2, 14.23], [-12.43, -2.39, 15.94], [0.0, 0.0, 17.7], [-14.5, -1.2, 19.46], [-12.43, -2.39, 21.18], [-12.43, -0.0, 22.97], [-0.01, 2.38, 24.65], [-12.34, -2.43, 26.51], [-2.23, 3.66, 28.05], [-12.43, 0.0, 7.4], [-2.07, 5.98, 8.93], [-14.49, 1.2, 10.77], [-2.07, 3.59, 12.43], [-2.07, 5.98, 14.23], [0.0, 4.78, 15.94], [-2.07, 3.59, 17.7], [-2.07, 5.98, 19.46], [-0.0, 4.78, 21.18], [-0.0, 7.17, 22.97], [-2.04, 5.99, 24.68], [-0.14, 4.95, 26.52], [-4.19, 0.08, 28.12], [-1.64, 5.89, 55.79], [-3.9, 5.82, 56.6], [-1.42, 1.69, 53.81], [-11.7, 2.79, 54.44], [-14.4, 2.91, 54.22], [-4.04, 2.0, 54.65], [-3.53, 5.82, 52.3], [-11.67, -0.7, 52.28], [-0.99, 5.45, 52.13], [-14.34, -0.43, 52.02], [-11.81, 2.81, 49.97], [-0.91, 1.9, 49.98], [-3.57, 1.93, 49.97], [-0.18, 6.56, 49.97], [-14.38, -0.43, 47.92], [-0.94, 5.5, 47.78], [-11.81, -0.78, 47.79], [-3.5, 5.85, 47.66], [-0.94, 1.91, 45.6], [-11.78, 2.8, 45.6], [-14.44, 2.83, 45.6], [-3.8, 2.08, 45.6], [-3.5, 5.85, 43.54], [-11.81, -0.78, 43.4], [-0.94, 5.5, 43.42], [-14.37, -0.43, 43.29], [-11.81, 2.81, 41.22], [-0.91, 1.9, 41.23], [-3.57, 1.93, 41.22], [-0.18, 6.56, 41.22], [-14.38, -0.43, 39.17], [-0.94, 5.5, 39.03], [-11.81, -0.78, 39.04], [-3.5, 5.85, 38.91], [-0.94, 1.91, 36.85], [-11.78, 2.8, 36.85], [-14.44, 2.83, 36.85], [-3.8, 2.08, 36.85], [-3.47, 5.83, 34.79], [-11.8, -0.8, 34.65], [-0.82, 5.52, 34.58], [-14.36, -0.48, 34.59], [-12.27, 2.52, 33.03], [-0.89, 1.79, 32.57], [-3.58, 1.88, 32.37], [-0.41, 6.41, 32.2], [-0.06, 3.15, 30.57], [-4.84, 1.16, 30.31], [-8.89, 4.09, 55.79], [-11.15, 4.02, 56.6], [-8.66, -0.1, 53.81], [-4.45, 4.59, 54.44], [-7.15, 4.71, 54.22], [-11.28, 0.2, 54.65], [-10.78, 4.03, 52.3], [-4.42, 1.09, 52.28], [-8.24, 3.66, 52.13], [-7.09, 1.36, 52.02], [-4.56, 4.6, 49.97], [-8.16, 0.11, 49.98], [-10.82, 0.14, 49.97], [-7.43, 4.77, 49.97], [-7.13, 1.36, 47.92], [-8.19, 3.7, 47.78], [-4.57, 1.01, 47.79], [-10.75, 4.05, 47.66], [-8.19, 0.12, 45.6], [-4.53, 4.59, 45.6], [-7.19, 4.62, 45.6], [-11.05, 0.28, 45.6], [-10.75, 4.05, 43.54], [-4.56, 1.01, 43.4], [-8.19, 3.7, 43.42], [-7.13, 1.36, 43.29], [-4.56, 4.6, 41.22], [-8.16, 0.11, 41.23], [-10.82, 0.14, 41.22], [-7.43, 4.77, 41.22], [-7.13, 1.36, 39.17], [-8.19, 3.7, 39.03], [-4.57, 1.01, 39.04], [-10.75, 4.05, 38.91], [-8.19, 0.12, 36.85], [-4.53, 4.59, 36.85], [-7.19, 4.62, 36.85], [-11.05, 0.28, 36.85], [-10.71, 4.04, 34.78], [-4.55, 1.02, 34.62], [-8.03, 3.83, 34.52], [-7.1, 1.41, 34.64], [-4.98, 4.29, 33.0], [-8.06, 0.16, 32.55], [-10.76, 0.17, 32.49], [-7.59, 4.76, 32.14], [-7.26, 1.78, 30.7], [-12.07, -0.34, 30.46]], "relaxed_positions_A": [[-8.28, 0.0, 7.4], [-12.43, 2.39, 8.93], [-10.35, 1.2, 10.77], [-12.43, 0.0, 12.43], [-12.43, 2.39, 14.23], [-10.36, 1.2, 15.94], [-12.43, 0.0, 17.7], [-12.43, 2.39, 19.46], [-10.36, 1.2, 21.18], [-10.36, 3.59, 22.97], [-12.43, 2.39, 24.7], [-10.27, 1.2, 26.51], [-0.02, 0.06, 28.1], [-4.14, 0.0, 7.4], [-8.28, 2.39, 8.93], [-6.21, 1.2, 10.77], [-8.28, 0.0, 12.43], [-8.28, 2.39, 14.23], [-6.21, 1.2, 15.94], [-8.28, 0.0, 17.7], [-8.28, 2.39, 19.46], [-6.21, 1.2, 21.18], [-6.21, 3.59, 22.97], [-8.25, 2.4, 24.56], [-6.21, 1.13, 26.59], [-10.31, 3.59, 28.05], [-6.21, 3.59, 7.4], [-10.35, -1.2, 8.93], [-8.28, 4.78, 10.77], [-10.36, 3.59, 12.43], [-10.36, -1.2, 14.23], [-8.28, 4.78, 15.94], [-10.36, 3.59, 17.7], [-10.36, -1.2, 19.46], [-8.28, 4.78, 21.18], [-8.28, 0.0, 22.97], [-10.37, -1.21, 24.66], [-8.28, 4.8, 26.46], [-12.24, 0.04, 27.99], [-14.5, -3.59, 7.4], [-4.14, 2.39, 8.93], [-2.07, 1.2, 10.77], [-4.14, 0.0, 12.43], [-4.14, 2.39, 14.23], [-2.07, 1.2, 15.94], [-4.14, 0.0, 17.7], [-4.14, 2.39, 19.46], [-2.07, 1.2, 21.18], [-2.07, 3.59, 22.97], [-4.15, 2.41, 24.68], [-2.01, 1.28, 26.62], [-6.2, 3.62, 27.99], [-2.07, 3.59, 7.4], [-6.21, -1.2, 8.93], [-4.14, 4.78, 10.77], [-6.21, 3.59, 12.43], [-6.21, -1.2, 14.23], [-4.14, 4.78, 15.94], [-6.21, 3.59, 17.7], [-6.21, -1.2, 19.46], [-4.14, 4.78, 21.18], [-4.14, 0.0, 22.97], [-6.25, -1.17, 24.61], [-4.2, 4.57, 26.4], [-8.27, -0.08, 28.04], [-10.35, 3.59, 7.4], [-14.5, -1.2, 8.93], [-12.42, -2.39, 10.77], [-14.5, -3.59, 12.43], [-14.5, -1.2, 14.23], [-12.43, -2.39, 15.94], [0.0, 0.0, 17.7], [-14.5, -1.2, 19.46], [-12.43, -2.39, 21.18], [-12.43, 0.0, 22.97], [-0.01, 2.4, 24.68], [-12.33, -2.43, 26.51], [-2.21, 3.66, 28.03], [-12.43, 0.0, 7.4], [-2.07, 5.98, 8.93], [-14.49, 1.2, 10.77], [-2.07, 3.59, 12.43], [-2.07, 5.98, 14.23], [0.0, 4.78, 15.94], [-2.07, 3.59, 17.7], [-2.07, 5.98, 19.46], [0.0, 4.78, 21.18], [0.0, 7.17, 22.97], [-2.04, 6.0, 24.7], [-0.14, 4.95, 26.49], [-4.19, 0.09, 28.15], [-1.64, 5.88, 55.8], [-3.9, 5.81, 56.61], [-1.42, 1.68, 53.82], [-11.7, 2.78, 54.45], [-14.4, 2.9, 54.23], [-4.04, 1.99, 54.66], [-3.53, 5.81, 52.3], [-11.67, -0.71, 52.29], [-0.99, 5.44, 52.14], [-14.34, -0.44, 52.02], [-11.81, 2.8, 49.98], [-0.91, 1.89, 49.98], [-3.57, 1.92, 49.98], [-0.18, 6.55, 49.98], [-14.38, -0.44, 47.92], [-0.94, 5.49, 47.78], [-11.82, -0.79, 47.8], [-3.5, 5.84, 47.67], [-0.94, 1.9, 45.61], [-11.78, 2.79, 45.61], [-14.44, 2.82, 45.61], [-3.8, 2.07, 45.61], [-3.51, 5.84, 43.55], [-11.81, -0.79, 43.41], [-0.94, 5.49, 43.43], [-14.38, -0.44, 43.29], [-11.81, 2.8, 41.23], [-0.91, 1.89, 41.23], [-3.57, 1.92, 41.23], [-0.18, 6.55, 41.23], [-14.38, -0.44, 39.17], [-0.94, 5.49, 39.03], [-11.82, -0.79, 39.05], [-3.5, 5.84, 38.92], [-0.94, 1.9, 36.86], [-11.78, 2.79, 36.86], [-14.44, 2.82, 36.86], [-3.8, 2.07, 36.86], [-3.48, 5.83, 34.8], [-11.81, -0.8, 34.66], [-0.85, 5.51, 34.59], [-14.37, -0.47, 34.6], [-12.24, 2.52, 32.99], [-0.89, 1.79, 32.59], [-3.58, 1.88, 32.39], [-0.39, 6.41, 32.23], [-0.05, 3.16, 30.61], [-4.85, 1.15, 30.33], [-8.89, 4.08, 55.8], [-11.15, 4.01, 56.61], [-8.67, -0.11, 53.82], [-4.45, 4.58, 54.45], [-7.15, 4.7, 54.23], [-11.29, 0.2, 54.66], [-10.78, 4.02, 52.3], [-4.42, 1.08, 52.29], [-8.24, 3.65, 52.14], [-7.09, 1.35, 52.02], [-4.56, 4.59, 49.98], [-8.16, 0.1, 49.98], [-10.82, 0.13, 49.98], [-7.43, 4.76, 49.98], [-7.13, 1.35, 47.92], [-8.19, 3.69, 47.78], [-4.57, 1.0, 47.8], [-10.75, 4.04, 47.67], [-8.19, 0.11, 45.61], [-4.53, 4.58, 45.61], [-7.19, 4.61, 45.61], [-11.05, 0.28, 45.61], [-10.75, 4.04, 43.55], [-4.56, 1.0, 43.41], [-8.19, 3.69, 43.43], [-7.13, 1.35, 43.29], [-4.56, 4.59, 41.23], [-8.16, 0.1, 41.23], [-10.82, 0.13, 41.23], [-7.43, 4.76, 41.23], [-7.13, 1.35, 39.17], [-8.19, 3.69, 39.03], [-4.57, 1.0, 39.05], [-10.75, 4.04, 38.92], [-8.19, 0.11, 36.86], [-4.53, 4.58, 36.86], [-7.19, 4.61, 36.86], [-11.05, 0.28, 36.86], [-10.72, 4.04, 34.79], [-4.56, 1.02, 34.63], [-8.05, 3.81, 34.53], [-7.12, 1.4, 34.64], [-4.95, 4.28, 32.98], [-8.06, 0.15, 32.56], [-10.77, 0.15, 32.49], [-7.56, 4.74, 32.17], [-7.26, 1.78, 30.73], [-12.08, -0.31, 30.46]], "largest_force_eV_per_A": 0.029}, "notes_on_the_results": {"warnings": ["Spin–orbit coupling may close or invert Ge₄As₂Te₇'s gap, so its edges may be out by a few tenths of an eV.", "Cu₂CdGeTe₄'s bare levels, and so the dipole, are those of its partly filled plane, and may be far from a real surface's. So may the line-up, where the crystals hardly bond.", "The comparison with measurements had no search of the whole zone, and took every spin–orbit shift from r²SCAN, so it doesn't test how the edges of Ge₄As₂Te₇ and Cu₂CdGeTe₄ are found here."]}, "run_times": ["structure search with the learned potential PET-MAD and D3 (187 atoms): 247 s on 16 vCPUs (Intel Xeon).", "r²SCAN+rVV10 potentials and edges of a bulk crystal in our DFT code, 2 runs (8 to 13 atoms): 7 to 8 s each on 16 vCPUs (AMD EPYC).", "HSE06 band edges of a bulk crystal in our DFT code, 2 runs (8 to 13 atoms): 37 to 43 s each on 16 vCPUs (AMD EPYC).", "r²SCAN+rVV10 relaxation of a slab in our DFT code, 3 runs (91 to 187 atoms): 96 to 1,457 s each on 16 vCPUs (Intel Xeon).", "r²SCAN+rVV10 single point of a slab in our DFT code, 3 runs (91 to 187 atoms): 92 to 868 s each on 16 vCPUs (Intel Xeon).", "HSE06 band edges of Ge₄As₂Te₇, at listed points and over the zone, in our DFT code (13 atoms): 103 s on 16 vCPUs (AMD EPYC).", "HSE06 band edges of Ge₄As₂Te₇ over the zone, without and with spin–orbit coupling, each started from r²SCAN, in our DFT code (13 atoms): 436 s on 16 vCPUs (Intel Xeon).", "HSE06 band edges of Cu₂CdGeTe₄, at listed points and over the zone, in our DFT code (8 atoms): 32 s on 16 vCPUs (AMD EPYC).", "HSE06 band edges of Cu₂CdGeTe₄ over the zone, without and with spin–orbit coupling, each started from r²SCAN, in our DFT code (8 atoms): 765 s on 16 vCPUs (Intel Xeon)."]}